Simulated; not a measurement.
{"formula": "CuInPoSe", "space_group": "I2_12_12_1", "property": "orbital make-up of the electronic states", "method": {"name": "r²SCAN+rVV10, with Löwdin's projections of the states", "program": "our DFT code", "known_error": "In our tests on 61 crystals, our DFT code and VASP agreed within 0.05 eV on a centre and 1 point on a share nine times in ten, but another choice of orbitals often changes a share by 10 to 60% of itself, and typically moves a centre by 0.1 eV, or by 0.3 for an early metal's d and 0.7 for a metal's p."}, "notes": ["Our DFT code projects the states on free atoms' orbitals, made orthogonal by Löwdin's method, and our own script averages over energy, so counts and shares are approximate.", "A shell's centre is the mean energy of the middle 80% of its filled states, over all its element's atoms, and its marks are the means around their 10% and 90% points. Its count includes its share of the bonds, so a formally empty shell has one too.", "Energies are from the Fermi level, and states are counted down to −12 eV, or −17 for In 5s, In 5p, Po 6p and Se 4p. A shell may have gaps between its marks, so its centre is a mean and needn't be a level. Weight in a distant band can pull a mark far out, and the centre too.", "Densities of states are of both spins, and are converged to about 5%, except beside narrow peaks and in dips. Those at the Fermi level are averaged over about 0.1 eV, so beside a steep edge they take in its tail.", "The rest of the states lies in shells that aren't named, such as most elements' outer s, or in no orbital, as between the atoms. Most metals' empty p shells aren't projected on, so their neighbours' counts and shares take in part of that weight.", "These states are calculated without spin–orbit coupling, which would split In 5p, Po 6p and Se 4p.", "The remaining notes are on the crystal's structure and ground state.", "Nearly all the compounds of Po from which the hull is built are copies of like elements' compounds, so a missing competing phase is likelier than usual.", "r²SCAN+rVV10 puts Cu's and Ag's filled d levels too high, so such a compound's gap is typically 0.6 to 1.1 eV too narrow, and can close."], "structure": {"cell": {"a": 6.086, "b": 6.076, "c": 12.26}, "sites": [["Cu", "4c", 0, 0.25, 0.1509], ["In", "4c", 0, 0.25, 0.6301], ["Po", "4b", 0.25, 0.4501, 0], ["Se", "4a", 0.2302, 0, 0.25]], "relaxed_in": "r²SCAN+rVV10", "starting_structure": "a guess, made by putting other elements into another crystal's structure, with its cell estimated from like compounds, by learned potentials and a fit to DFT's volumes"}, "values": {"filled_shells": {"Cu 3d": {"electrons_per_atom": 9.8, "centre_eV": -2.19, "lower_mark_eV": -3.6, "upper_mark_eV": -1.1}, "In 5s": {"electrons_per_atom": 1.2, "centre_eV": -6.15, "lower_mark_eV": -10.7, "upper_mark_eV": -2.6}, "In 5p": {"electrons_per_atom": 1.6, "centre_eV": null, "lower_mark_eV": null, "upper_mark_eV": -1.4}, "Po 6p": {"electrons_per_atom": 4.4, "centre_eV": -3.01, "lower_mark_eV": -5.6, "upper_mark_eV": -0.7}, "Se 4p": {"electrons_per_atom": 4.7, "centre_eV": -3.87, "lower_mark_eV": -6.1, "upper_mark_eV": -1.3}}, "states_at_the_fermi_level_per_eV_per_atom": 0.004, "mean_states_per_eV_per_atom_in_ranges_from_the_fermi_level": {"−1.5 to 0 eV": 0.6, "−0.3 to 0 eV": 0.12, "0 to 0.3 eV": 0.002, "0 to 1.5 eV": 0.18}, "shares_at_the_fermi_level_percent": {"Po 6p": 42, "Cu 3d": 30, "Se 4p": 23, "In 5p": 2, "the rest": 3}, "states_at_the_fermi_level_per_eV_per_atom_of_its_element": {"Cu 3d": 0.005, "In 5s": 0.0, "In 5p": 0.0, "Po 6p": 0.007, "Se 4p": 0.004}}, "ground_state": {"method": "r²SCAN+rVV10", "program": "our DFT code", "energy_above_hull_meV_per_atom": 60, "magnetic_order": "none"}, "notes_on_the_results": {"notes": ["Part of In 5p lies far down, among the s bands, which pull its lower mark down to −13.6 eV, and can pull its centre too, which comes out at −5.19 eV, so neither is given as a value.", "Within 1.5 eV of the Fermi level the density of states, per eV and atom and averaged over about 0.1 eV, is highest (1.22) at −1.35 eV. It stays above half of that from −2.33 to −1.18 eV, which reaches beyond those 1.5 eV. Within 1.5 eV of the Fermi level it is lowest (0.001) at +0.10 eV."]}, "run_times": {"this_property": ["Our DFT code, r²SCAN+rVV10 single point with density of states (8 atoms, 7×7×7 k-mesh, 12×12×12 k-mesh for the density of states): 76 s on 16 vCPUs (Intel Xeon)."]}}